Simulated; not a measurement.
{"series": "Ordered monolayers: R = dodecyl; bare Ag(111); 5.56 molecules per nm²", "what_changes": "the head", "about": "These values are gathered from the members' own records, and the series may have further members that aren't given here. A pair of members is compared in the methods that have both. The methods disagree on it if two put it in opposite orders, each by more than any stated margin, and it's otherwise too close to tell if one is within that margin. Signs are counted likewise. A percentage is null where the mean size is within the margin. Agreement between methods doesn't show that they're right.", "quantities": [{"quantity": "the energy of the equation, per molecule, in eV", "methods_and_checks": ["Plane-wave PAW DFT in VASP 6.6.1, at 0 K with no vibrations. rev-vdW-DF2 relaxed the structures, and r²SCAN+rVV10, optB88-vdW and BEEF-vdW are single points on those. These calculations missed our marks against measured monolayers, as their changes of work function are off by 69 to 87%, mostly too negative, and their energies are unchecked. A second, harder search of 55 random layers found a packing over 0.1 eV lower for 3 of them, by up to 0.3 eV (16%). It moved their changes of work function, which depend strongly on the packing, by about 0.14 eV (12%) on average, and by up to 1.6 eV."], "members": [{"member": "R–COOH → RCOO* + ½ H₂", "rev-vdW-DF2": -1.21, "r²SCAN+rVV10": -1.47, "optB88-vdW": -1.77, "BEEF-vdW": -0.57}, {"member": "R–C≡CH → RCC* + ½ H₂", "rev-vdW-DF2": -1.0, "r²SCAN+rVV10": -1.17, "optB88-vdW": -1.41, "BEEF-vdW": -0.42}, {"member": "R–NH₂ → RNH₂*", "note": "Not every molecule has a bond to the face, going by distances.", "rev-vdW-DF2": -1.49, "r²SCAN+rVV10": -1.58, "optB88-vdW": -1.95, "BEEF-vdW": -1.04}, {"member": "R–OH → RO* + ½ H₂", "rev-vdW-DF2": -0.66, "r²SCAN+rVV10": -0.87, "optB88-vdW": -1.16, "BEEF-vdW": 0.03}, {"member": "R–SH → RS* + ½ H₂", "rev-vdW-DF2": -1.62, "r²SCAN+rVV10": -1.78, "optB88-vdW": -2.04, "BEEF-vdW": -1.01}], "agreement": {"margin": 0.1, "all methods": {"on_each_member's_sign": {"agree": 4, "disagree": 0, "too_close_to_tell": 1}, "on_each_pair's_order": {"agree": 9, "disagree": 0, "too_close_to_tell": 1}}, "r²SCAN+rVV10 against rev-vdW-DF2": {"on_each_member's_sign": {"agree": 5, "disagree": 0}, "on_each_pair's_order": {"agree": 10, "disagree": 0}, "mean_difference": -0.178, "mean_absolute_difference_as_percent_of_the_mean_size": 14.9, "mean_absolute_difference_in_changes_between_members_as_percent_of_their_mean_size": 16.2}, "optB88-vdW against rev-vdW-DF2": {"on_each_member's_sign": {"agree": 5, "disagree": 0}, "on_each_pair's_order": {"agree": 9, "disagree": 0, "too_close_to_tell": 1}, "mean_difference": -0.47, "mean_absolute_difference_as_percent_of_the_mean_size": 39.3, "mean_absolute_difference_in_changes_between_members_as_percent_of_their_mean_size": 15.8}, "BEEF-vdW against rev-vdW-DF2": {"on_each_member's_sign": {"agree": 4, "disagree": 0, "too_close_to_tell": 1}, "on_each_pair's_order": {"agree": 9, "disagree": 0, "too_close_to_tell": 1}, "mean_difference": 0.594, "mean_absolute_difference_as_percent_of_the_mean_size": 49.7, "mean_absolute_difference_in_changes_between_members_as_percent_of_their_mean_size": 22.4}}}, {"quantity": "the change of work function, in eV", "methods_and_checks": ["Plane-wave PAW DFT in VASP 6.6.1, at 0 K with no vibrations. rev-vdW-DF2 relaxed the structures, and r²SCAN+rVV10, optB88-vdW and BEEF-vdW are single points on those. These calculations missed our marks against measured monolayers, as their changes of work function are off by 69 to 87%, mostly too negative, and their energies are unchecked. A second, harder search of 55 random layers found a packing over 0.1 eV lower for 3 of them, by up to 0.3 eV (16%). It moved their changes of work function, which depend strongly on the packing, by about 0.14 eV (12%) on average, and by up to 1.6 eV."], "members": [{"member": "R–COOH → RCOO* + ½ H₂", "rev-vdW-DF2": -0.34, "r²SCAN+rVV10": -0.21, "optB88-vdW": -0.28, "BEEF-vdW": -0.07}, {"member": "R–C≡CH → RCC* + ½ H₂", "rev-vdW-DF2": -1.68, "r²SCAN+rVV10": -1.67, "optB88-vdW": -1.64, "BEEF-vdW": -1.47}, {"member": "R–NH₂ → RNH₂*", "note": "Not every molecule has a bond to the face, going by distances.", "rev-vdW-DF2": -1.77, "r²SCAN+rVV10": -1.75, "optB88-vdW": -1.77, "BEEF-vdW": -1.67}, {"member": "R–OH → RO* + ½ H₂", "rev-vdW-DF2": -0.76, "r²SCAN+rVV10": -0.63, "optB88-vdW": -0.72, "BEEF-vdW": -0.52}, {"member": "R–SH → RS* + ½ H₂", "rev-vdW-DF2": -0.94, "r²SCAN+rVV10": -0.85, "optB88-vdW": -0.9, "BEEF-vdW": -0.69}], "agreement": {"margin": 0.3, "all methods": {"on_each_member's_sign": {"agree": 4, "disagree": 0, "too_close_to_tell": 1}, "on_each_pair's_order": {"agree": 8, "disagree": 0, "too_close_to_tell": 2}}, "r²SCAN+rVV10 against rev-vdW-DF2": {"on_each_member's_sign": {"agree": 4, "disagree": 0, "too_close_to_tell": 1}, "on_each_pair's_order": {"agree": 8, "disagree": 0, "too_close_to_tell": 2}, "mean_difference": 0.076, "mean_absolute_difference_as_percent_of_the_mean_size": 6.9, "mean_absolute_difference_in_changes_between_members_as_percent_of_their_mean_size": 9.3}, "optB88-vdW against rev-vdW-DF2": {"on_each_member's_sign": {"agree": 4, "disagree": 0, "too_close_to_tell": 1}, "on_each_pair's_order": {"agree": 8, "disagree": 0, "too_close_to_tell": 2}, "mean_difference": 0.036, "mean_absolute_difference_as_percent_of_the_mean_size": 3.3, "mean_absolute_difference_in_changes_between_members_as_percent_of_their_mean_size": 3.2}, "BEEF-vdW against rev-vdW-DF2": {"on_each_member's_sign": {"agree": 4, "disagree": 0, "too_close_to_tell": 1}, "on_each_pair's_order": {"agree": 8, "disagree": 0, "too_close_to_tell": 2}, "mean_difference": 0.214, "mean_absolute_difference_as_percent_of_the_mean_size": 19.5, "mean_absolute_difference_in_changes_between_members_as_percent_of_their_mean_size": 10.1}}}]}